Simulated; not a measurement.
{"material": "Pnma Ca₂Si(001) on Fm-3m MgSe(100)", "family": "junctions of semiconductors and insulators", "design": {"substrate": "MgSe", "film": "Ca2Si", "fit": 1}, "method": "One abrupt interface between two stoichiometric slabs in vacuum, at 0 K, with the film strained to the substrate. Indices are on the axes of each space group's standard setting. Each crystal was relaxed beforehand in r²SCAN+rVV10 in VASP. The learned potential PET-MAD ranked its faces and endings, and with D3 chose the arrangement, and but for magnetic metals and some other magnets set the film's thinning and inner displacements and each slab's far face, which DFT holds as they are. r²SCAN+rVV10 in our DFT code (PAW, 480 eV, dipole correction) relaxed up to 6 Å on each side of the interface, and the same atoms of each slab alone, for up to three pairs of endings. The values are those of the pair with the highest work of separation less the cost of its two cuts, which is the potential's less what the bare slabs gain in DFT. Band edges are those of the unstrained bulk crystals in HSE06, plus any spin–orbit shift from r²SCAN in VASP, lined up by the atoms' potentials in each slab's middle, and followed to the interface along any field there.", "check_against_measurements": {"summary": "The valence offsets were compared with published measurements on 103 pairs, whatever face was measured, and the conduction offsets on 40, many of them derived from measured gaps. They were 0.91 and 0.93 eV off (root mean square). Half of the valence offsets were within 0.38 eV, but 19 missed by over 1 eV, and the worst by 3.9 eV. Sorted afterwards, those with a face that is said to be made neutral by a partly filled plane, or with a warning of a field, did no better than predicting no change, and those with a gap of over 6 eV were about 1.2 eV off. The work and the dipole are unchecked. About a fifth of the library was added after this comparison: most of its magnets, ordered alloys and semimetals, every crystal of over 24 atoms, and those with Pr, Nd or a noble gas.", "properties": {"valence offset": {"bar": "missed, with a mean error in a change of 0.92 eV, against a bar of 0.35 and 1.76 for predicting no change", "least_change_taken_as_resolved": "0.95 eV"}, "conduction offset": {"bar": "missed, with a mean error in a change of 0.70 eV, against a bar of 0.35 and 1.42 for predicting no change", "least_change_taken_as_resolved": "0.95 eV"}}}, "known_limit": "Our DFT code often warns that a k-mesh, which is shifted off Γ, lacks the crystal's symmetry. For 107 bulk crystals with that warning, the HSE06 gaps were within 0.1 eV of VASP's. Its effect on the slabs is untested.", "warnings": ["Nothing tests how far the two crystals would react in time, or whether this interface could be grown. Other faces, endings or oxygen contents can give very different values."], "caution": "Some of these results are doubtful; see the notes after them.", "substrate": {"formula": "MgSe", "space_group": "Fm-3m", "lattice_lengths_A": [5.451, 5.451, 5.451], "face": "(100)", "cells_in_the_ending": 1, "outer_planes_before_relaxing": "MgSe, MgSe at 2.7 Å", "on_the_relaxed_bare_face": "each element's outermost atom lies at a depth of 0.0 Å for Se and 0.2 Å for Mg", "hse06_gap_eV": 2.54, "r2scan_rvv10_gap_without_spin_orbit_coupling_eV": 2.47, "spin_orbit_coupling_included": true, "bare_ionisation_energy_eV": 5.51, "bare_electron_affinity_eV": 2.97}, "film": {"formula": "Ca2Si", "space_group": "Pnma", "lattice_lengths_A": [7.59, 4.809, 8.998], "face": "(001)", "cells_in_the_ending": 1, "outer_planes_before_relaxing": "Ca, CaSi at 0.8 Å, CaSi at 2.4 Å", "on_the_relaxed_bare_face": "each element's outermost atom lies at a depth of 0.0 Å for Ca and 0.6 Å for Si", "note": "The lattice lengths are the unstrained crystal's, and the bare levels the strained film's.", "hse06_gap_eV": 0.68, "r2scan_rvv10_gap_without_spin_orbit_coupling_eV": 0.5, "spin_orbit_coupling_included": false, "bare_ionisation_energy_eV": 2.82, "bare_electron_affinity_eV": 2.14}, "fit": "4 cells of Ca₂Si(001) on 10 of MgSe(100), with [100] along [011], in 148.6 Å² and 260 atoms; the film is strained by +1.6% and +0.2% in the plane and −0.4% along its normal", "values": {"valence_offset_eV": 1.97, "conduction_offset_eV": 0.11, "work_of_separation_J_per_m2": 0.8, "shortest_distance_across_A": 2.61, "interface_dipole_eV": -0.72, "alignment": "between types I and II, as the two conduction edges are nearly level"}, "standard_errors": {}, "definitions": {"valence_offset_eV": "The film's valence edge less the substrate's.", "conduction_offset_eV": "The film's conduction edge less the substrate's.", "work_of_separation_J_per_m2": "The energy to part the interface into two relaxed slabs, with the film still strained.", "shortest_distance_across_A": "The shortest distance between an atom of the substrate and one of the film.", "interface_dipole_eV": "How far joining raises the film's levels against the substrate's, from where a common vacuum level puts them."}, "search": ["the learned potential PET-MAD, with D3's dispersion, relaxed 32 placings, and has a work of separation of 0.97 J/m² for this one", "MgSe ends, before relaxing and in one cell of its face, in MgSe, MgSe at 2.7 Å", "Ca₂Si ends, before relaxing and in one cell of its face, in Ca, CaSi at 0.8 Å, CaSi at 2.4 Å"], "other_endings": [], "bonding": "shortest distance across 2.61 Å (Si–Mg, the film's atom first); contacts within 1.17 times their covalent radii and 0.7 Å of both atoms' shortest: Si–Mg 2.7 per nm² at 2.61–2.73 Å, Ca–Se 8.1 per nm² at 2.94–3.29 Å, Ca–Mg 2.7 per nm² at 3.37–3.56 Å", "structure": {"cell_A": [[7.709, 0.0, 0.0], [0.0, 19.272, 0.0], [0.0, 0.0, 53.76]], "symbols": "Mg Se Mg Se Mg Se Mg Se Mg Se Mg Se Mg Se Mg Se Mg Se Mg Se Mg Se Mg Se Mg Se Mg Se Mg Se Mg Se Mg Se Mg Se Mg Se Mg Se Mg Se Mg Se Mg Se Mg Se Mg Se Mg Se Mg Se Mg Se Mg Se Mg Se Mg Se Mg Se Mg Se Mg Se Mg Se Mg Se Mg Se Mg Se Mg Se Mg Se Mg Se Mg Se Mg Se Mg Se Mg Se Mg Se Mg Se Mg Se Mg Se Mg Se Mg Se Mg Se Mg Se Mg Se Mg Se Mg Se Mg Se Mg Se Mg Se Mg Se Mg Se Mg Se Mg Se Mg Se Mg Se Mg Se Mg Se Mg Se Mg Se Mg Se Ca Si Ca Ca Si Ca Ca Si Ca Ca Si Ca Ca Si Ca Ca Si Ca Ca Si Ca Ca Si Ca Ca Si Ca Ca Si Ca Ca Si Ca Ca Si Ca Ca Si Ca Ca Si Ca Ca Si Ca Ca Si Ca Ca Si Ca Ca Si Ca Ca Si Ca Ca Si Ca Ca Si Ca Ca Si Ca Ca Si Ca Ca Si Ca Ca Si Ca Ca Si Ca Ca Si Ca Ca Si Ca Ca Si Ca Ca Si Ca Ca Si Ca Ca Si Ca Ca Si Ca Ca Si Ca Ca Si Ca Ca Si Ca Ca Si Ca Ca Si Ca Ca Si Ca Ca Si Ca", "substrate_atoms": 140, "positions_from_the_learned_potential_A": [[0.01, 3.85, 7.19], [1.93, 1.92, 6.97], [1.93, 1.93, 9.71], [7.71, 3.85, 9.82], [0.0, 3.85, 12.51], [1.93, 1.93, 12.51], [1.93, 1.93, 15.23], [0.0, 3.85, 15.23], [0.0, 3.85, 17.96], [1.93, 1.93, 17.96], [1.94, 1.96, 20.67], [7.67, 3.88, 20.63], [7.59, 0.0, 23.04], [1.77, 1.83, 23.48], [0.01, 7.71, 7.19], [1.93, 5.77, 6.97], [1.93, 5.78, 9.71], [7.71, 7.71, 9.82], [0.0, 7.71, 12.51], [1.93, 5.78, 12.51], [1.93, 5.78, 15.23], [0.0, 7.71, 15.23], [0.0, 7.71, 17.96], [1.93, 5.78, 17.96], [2.02, 5.78, 20.67], [7.69, 7.71, 20.75], [7.61, 3.83, 23.14], [1.91, 5.61, 23.45], [0.01, 11.56, 7.19], [1.93, 9.63, 6.97], [1.93, 9.64, 9.71], [7.71, 11.56, 9.82], [0.0, 11.56, 12.51], [1.93, 9.64, 12.51], [1.93, 9.64, 15.23], [0.0, 11.56, 15.23], [0.0, 11.56, 17.96], [1.93, 9.64, 17.96], [2.03, 9.64, 20.7], [7.69, 11.56, 20.75], [0.05, 7.67, 23.31], [2.12, 9.64, 23.42], [0.01, 15.41, 7.19], [1.93, 13.48, 6.97], [1.93, 13.49, 9.71], [7.71, 15.42, 9.82], [0.0, 15.42, 12.51], [1.93, 13.49, 12.51], [1.93, 13.49, 15.23], [0.0, 15.42, 15.23], [0.0, 15.42, 17.96], [1.93, 13.49, 17.96], [2.02, 13.5, 20.67], [7.67, 15.39, 20.63], [0.05, 11.6, 23.31], [1.91, 13.67, 23.44], [0.01, 19.27, 7.19], [1.93, 17.34, 6.97], [1.93, 17.35, 9.71], [7.71, 19.27, 9.82], [0.0, 19.27, 12.51], [1.93, 17.34, 12.51], [1.93, 17.34, 15.23], [0.0, 19.27, 15.23], [0.0, 19.27, 17.96], [1.93, 17.34, 17.96], [1.94, 17.32, 20.66], [7.66, 0.0, 20.57], [7.61, 15.44, 23.13], [1.77, 17.44, 23.48], [3.86, 3.85, 7.19], [5.79, 1.92, 6.97], [5.78, 1.93, 9.71], [3.85, 3.85, 9.82], [3.85, 3.85, 12.51], [5.78, 1.93, 12.51], [5.78, 1.93, 15.23], [3.85, 3.85, 15.23], [3.85, 3.85, 17.96], [5.78, 1.93, 17.96], [5.73, 1.97, 20.59], [3.88, 3.84, 20.79], [3.85, 0.0, 23.29], [5.81, 1.88, 23.62], [3.86, 7.71, 7.19], [5.79, 5.77, 6.97], [5.78, 5.78, 9.71], [3.85, 7.71, 9.82], [3.85, 7.71, 12.51], [5.78, 5.78, 12.51], [5.78, 5.78, 15.23], [3.85, 7.71, 15.23], [3.85, 7.71, 17.96], [5.78, 5.78, 17.96], [5.71, 5.79, 20.59], [3.92, 7.7, 20.87], [3.79, 3.6, 24.17], [5.92, 5.71, 24.02], [3.86, 11.56, 7.19], [5.79, 9.63, 6.97], [5.78, 9.64, 9.71], [3.85, 11.56, 9.82], [3.85, 11.56, 12.51], [5.78, 9.64, 12.51], [5.78, 9.64, 15.23], [3.85, 11.56, 15.23], [3.85, 11.56, 17.96], [5.78, 9.64, 17.96], [5.74, 9.64, 20.56], [3.93, 11.57, 20.87], [3.68, 7.51, 24.13], [6.3, 9.63, 24.43], [3.86, 15.41, 7.19], [5.79, 13.48, 6.97], [5.78, 13.49, 9.71], [3.85, 15.42, 9.82], [3.85, 15.42, 12.51], [5.78, 13.49, 12.51], [5.78, 13.49, 15.23], [3.85, 15.42, 15.23], [3.85, 15.42, 17.96], [5.78, 13.49, 17.96], [5.71, 13.49, 20.59], [3.87, 15.43, 20.78], [3.68, 11.78, 24.12], [5.94, 13.55, 24.03], [3.86, 19.27, 7.19], [5.79, 17.34, 6.97], [5.78, 17.35, 9.71], [3.85, 19.27, 9.82], [3.85, 19.27, 12.51], [5.78, 17.34, 12.51], [5.78, 17.34, 15.23], [3.85, 19.27, 15.23], [3.85, 19.27, 17.96], [5.78, 17.34, 17.96], [5.73, 17.3, 20.59], [3.85, 0.0, 20.71], [3.77, 15.67, 24.19], [5.81, 17.39, 23.62], [1.06, 7.21, 46.79], [7.13, 4.8, 46.18], [4.17, 4.8, 46.18], [6.25, 7.21, 44.71], [3.25, 7.21, 44.56], [1.2, 4.8, 43.82], [5.07, 4.81, 42.53], [7.15, 7.22, 41.87], [2.51, 7.21, 41.62], [0.15, 4.81, 40.27], [3.22, 4.8, 40.02], [5.33, 7.22, 39.35], [1.48, 7.22, 38.05], [7.08, 4.8, 37.39], [4.0, 4.81, 37.14], [6.36, 7.21, 35.79], [3.29, 7.22, 35.53], [1.18, 4.8, 34.87], [5.03, 4.8, 33.57], [7.15, 7.22, 32.91], [2.51, 7.21, 32.65], [0.15, 4.81, 31.3], [3.22, 4.8, 31.05], [5.34, 7.24, 30.34], [1.35, 7.26, 29.12], [7.05, 4.84, 28.44], [4.08, 4.86, 28.19], [6.12, 7.33, 26.58], [3.13, 7.28, 26.79], [1.35, 4.97, 26.21], [1.06, 12.03, 46.79], [7.13, 9.62, 46.18], [4.17, 9.62, 46.18], [6.25, 12.03, 44.71], [3.25, 12.03, 44.56], [1.2, 9.62, 43.82], [5.07, 9.62, 42.53], [7.15, 12.04, 41.87], [2.51, 12.03, 41.62], [0.15, 9.63, 40.27], [3.22, 9.62, 40.02], [5.33, 12.04, 39.35], [1.48, 12.04, 38.05], [7.08, 9.62, 37.39], [4.0, 9.63, 37.14], [6.36, 12.03, 35.79], [3.29, 12.04, 35.53], [1.18, 9.62, 34.87], [5.03, 9.62, 33.57], [7.15, 12.04, 32.91], [2.51, 12.03, 32.65], [0.15, 9.63, 31.3], [3.22, 9.62, 31.05], [5.34, 12.02, 30.34], [1.35, 12.01, 29.12], [7.01, 9.64, 28.54], [4.04, 9.63, 28.25], [6.12, 11.93, 26.58], [3.13, 11.99, 26.78], [1.31, 9.64, 26.16], [1.06, 16.85, 46.79], [7.13, 14.44, 46.18], [4.17, 14.44, 46.18], [6.25, 16.85, 44.71], [3.25, 16.85, 44.56], [1.2, 14.44, 43.82], [5.07, 14.44, 42.53], [7.15, 16.86, 41.87], [2.51, 16.85, 41.62], [0.15, 14.45, 40.27], [3.22, 14.44, 40.02], [5.33, 16.86, 39.35], [1.48, 16.86, 38.05], [7.08, 14.44, 37.39], [4.0, 14.45, 37.14], [6.36, 16.85, 35.79], [3.29, 16.86, 35.53], [1.18, 14.44, 34.87], [5.03, 14.44, 33.57], [7.15, 16.86, 32.91], [2.51, 16.85, 32.65], [0.15, 14.45, 31.3], [3.22, 14.44, 31.05], [5.3, 16.8, 30.32], [1.39, 16.84, 29.05], [7.05, 14.43, 28.45], [4.08, 14.4, 28.19], [6.18, 16.86, 26.59], [3.23, 16.77, 26.75], [1.34, 14.3, 26.21], [1.06, 2.4, 46.79], [7.13, 19.26, 46.18], [4.17, 19.25, 46.18], [6.25, 2.39, 44.71], [3.25, 2.39, 44.56], [1.2, 19.25, 43.82], [5.07, 19.26, 42.53], [7.15, 2.4, 41.87], [2.51, 2.39, 41.62], [0.15, 19.27, 40.27], [3.22, 19.26, 40.02], [5.33, 2.41, 39.35], [1.48, 2.4, 38.05], [7.08, 19.26, 37.39], [4.0, 19.27, 37.14], [6.36, 2.4, 35.79], [3.29, 2.4, 35.53], [1.18, 19.25, 34.87], [5.03, 19.26, 33.57], [7.15, 2.4, 32.91], [2.51, 2.39, 32.65], [0.15, 19.27, 31.3], [3.22, 19.26, 31.05], [5.31, 2.45, 30.32], [1.4, 2.43, 29.05], [7.11, 0.0, 28.3], [4.09, 19.27, 28.18], [6.18, 2.41, 26.59], [3.23, 2.5, 26.75], [1.55, 0.01, 26.0]], "relaxed_positions_A": [[0.01, 3.85, 7.19], [1.93, 1.92, 6.97], [1.93, 1.93, 9.71], [7.71, 3.85, 9.82], [0.0, 3.85, 12.51], [1.93, 1.93, 12.51], [1.93, 1.93, 15.23], [0.0, 3.85, 15.23], [0.0, 3.85, 17.96], [1.93, 1.93, 17.96], [1.93, 1.96, 20.72], [7.67, 3.88, 20.62], [7.58, -0.0, 23.08], [1.77, 1.83, 23.45], [0.01, 7.71, 7.19], [1.93, 5.77, 6.97], [1.93, 5.78, 9.71], [7.71, 7.71, 9.82], [0.0, 7.71, 12.51], [1.93, 5.78, 12.51], [1.93, 5.78, 15.23], [0.0, 7.71, 15.23], [0.0, 7.71, 17.96], [1.93, 5.78, 17.96], [2.01, 5.77, 20.72], [7.69, 7.73, 20.72], [7.58, 3.86, 23.15], [1.86, 5.61, 23.45], [0.01, 11.56, 7.19], [1.93, 9.63, 6.97], [1.93, 9.64, 9.71], [7.71, 11.56, 9.82], [0.0, 11.56, 12.51], [1.93, 9.64, 12.51], [1.93, 9.64, 15.23], [0.0, 11.56, 15.23], [0.0, 11.56, 17.96], [1.93, 9.64, 17.96], [2.02, 9.64, 20.74], [7.69, 11.54, 20.72], [0.09, 7.7, 23.3], [2.22, 9.64, 23.41], [0.01, 15.41, 7.19], [1.93, 13.48, 6.97], [1.93, 13.49, 9.71], [7.71, 15.42, 9.82], [0.0, 15.42, 12.51], [1.93, 13.49, 12.51], [1.93, 13.49, 15.23], [0.0, 15.42, 15.23], [0.0, 15.42, 17.96], [1.93, 13.49, 17.96], [2.01, 13.5, 20.72], [7.67, 15.39, 20.62], [0.09, 11.56, 23.3], [1.87, 13.66, 23.45], [0.01, 19.27, 7.19], [1.93, 17.34, 6.97], [1.93, 17.35, 9.71], [7.71, 19.27, 9.82], [0.0, 19.27, 12.51], [1.93, 17.34, 12.51], [1.93, 17.34, 15.23], [0.0, 19.27, 15.23], [0.0, 19.27, 17.96], [1.93, 17.34, 17.96], [1.93, 17.31, 20.72], [7.64, -0.0, 20.57], [7.58, 15.41, 23.15], [1.77, 17.44, 23.45], [3.86, 3.85, 7.19], [5.79, 1.92, 6.97], [5.78, 1.93, 9.71], [3.85, 3.85, 9.82], [3.85, 3.85, 12.51], [5.78, 1.93, 12.51], [5.78, 1.93, 15.23], [3.85, 3.85, 15.23], [3.85, 3.85, 17.96], [5.78, 1.93, 17.96], [5.72, 1.98, 20.67], [3.84, 3.84, 20.69], [3.83, -0.0, 23.3], [5.79, 1.91, 23.56], [3.86, 7.71, 7.19], [5.79, 5.77, 6.97], [5.78, 5.78, 9.71], [3.85, 7.71, 9.82], [3.85, 7.71, 12.51], [5.78, 5.78, 12.51], [5.78, 5.78, 15.23], [3.85, 7.71, 15.23], [3.85, 7.71, 17.96], [5.78, 5.78, 17.96], [5.7, 5.8, 20.82], [3.89, 7.71, 20.7], [3.77, 3.54, 24.32], [5.83, 5.81, 23.73], [3.86, 11.56, 7.19], [5.79, 9.63, 6.97], [5.78, 9.64, 9.71], [3.85, 11.56, 9.82], [3.85, 11.56, 12.51], [5.78, 9.64, 12.51], [5.78, 9.64, 15.23], [3.85, 11.56, 15.23], [3.85, 11.56, 17.96], [5.78, 9.64, 17.96], [5.73, 9.64, 20.59], [3.89, 11.56, 20.7], [3.62, 7.46, 24.3], [6.41, 9.63, 24.44], [3.86, 15.41, 7.19], [5.79, 13.48, 6.97], [5.78, 13.49, 9.71], [3.85, 15.42, 9.82], [3.85, 15.42, 12.51], [5.78, 13.49, 12.51], [5.78, 13.49, 15.23], [3.85, 15.42, 15.23], [3.85, 15.42, 17.96], [5.78, 13.49, 17.96], [5.7, 13.47, 20.82], [3.85, 15.43, 20.69], [3.62, 11.81, 24.3], [5.83, 13.45, 23.74], [3.86, 19.27, 7.19], [5.79, 17.34, 6.97], [5.78, 17.35, 9.71], [3.85, 19.27, 9.82], [3.85, 19.27, 12.51], [5.78, 17.34, 12.51], [5.78, 17.34, 15.23], [3.85, 19.27, 15.23], [3.85, 19.27, 17.96], [5.78, 17.34, 17.96], [5.72, 17.29, 20.67], [3.85, -0.0, 20.69], [3.76, 15.74, 24.32], [5.79, 17.36, 23.56], [1.07, 7.22, 46.84], [7.14, 4.81, 46.23], [4.17, 4.8, 46.23], [6.26, 7.22, 44.76], [3.26, 7.21, 44.61], [1.21, 4.8, 43.87], [5.08, 4.81, 42.58], [7.15, 7.23, 41.92], [2.51, 7.22, 41.67], [0.16, 4.82, 40.32], [3.23, 4.81, 40.06], [5.34, 7.23, 39.4], [1.48, 7.22, 38.1], [7.08, 4.81, 37.44], [4.01, 4.82, 37.19], [6.37, 7.22, 35.84], [3.3, 7.23, 35.58], [1.19, 4.8, 34.92], [5.04, 4.81, 33.62], [7.15, 7.23, 32.96], [2.51, 7.22, 32.7], [0.16, 4.82, 31.35], [3.23, 4.81, 31.1], [5.34, 7.26, 30.44], [1.37, 7.27, 29.19], [7.08, 4.84, 28.43], [4.12, 4.86, 28.28], [6.17, 7.32, 26.64], [3.16, 7.28, 26.86], [1.43, 4.96, 26.29], [1.07, 12.04, 46.84], [7.14, 9.63, 46.23], [4.17, 9.62, 46.23], [6.26, 12.03, 44.76], [3.26, 12.03, 44.61], [1.21, 9.62, 43.87], [5.08, 9.63, 42.58], [7.15, 12.04, 41.92], [2.51, 12.04, 41.67], [0.16, 9.63, 40.32], [3.23, 9.63, 40.06], [5.34, 12.05, 39.4], [1.48, 12.04, 38.1], [7.08, 9.62, 37.44], [4.01, 9.64, 37.19], [6.37, 12.04, 35.84], [3.3, 12.04, 35.58], [1.19, 9.62, 34.92], [5.04, 9.63, 33.62], [7.15, 12.04, 32.96], [2.51, 12.04, 32.7], [0.16, 9.63, 31.35], [3.23, 9.63, 31.1], [5.34, 12.0, 30.44], [1.37, 12.0, 29.19], [7.04, 9.63, 28.53], [4.07, 9.63, 28.31], [6.17, 11.95, 26.64], [3.16, 11.99, 26.86], [1.34, 9.63, 26.22], [1.07, 16.85, 46.84], [7.14, 14.45, 46.23], [4.17, 14.44, 46.23], [6.26, 16.85, 44.76], [3.26, 16.85, 44.61], [1.21, 14.44, 43.87], [5.08, 14.45, 42.58], [7.15, 16.86, 41.92], [2.51, 16.85, 41.67], [0.16, 14.45, 40.32], [3.23, 14.44, 40.06], [5.34, 16.86, 39.4], [1.48, 16.86, 38.1], [7.08, 14.44, 37.44], [4.01, 14.45, 37.19], [6.37, 16.85, 35.84], [3.3, 16.86, 35.58], [1.19, 14.44, 34.92], [5.04, 14.45, 33.62], [7.15, 16.86, 32.96], [2.51, 16.85, 32.7], [0.16, 14.45, 31.35], [3.23, 14.44, 31.1], [5.31, 16.82, 30.43], [1.43, 16.82, 29.13], [7.08, 14.43, 28.43], [4.12, 14.41, 28.28], [6.24, 16.9, 26.69], [3.26, 16.78, 26.79], [1.42, 14.31, 26.29], [1.07, 2.4, 46.84], [7.14, 19.26, 46.23], [4.17, 19.26, 46.23], [6.26, 2.4, 44.76], [3.26, 2.4, 44.61], [1.21, 19.26, 43.87], [5.08, 19.27, 42.58], [7.15, 2.41, 41.92], [2.51, 2.4, 41.67], [0.16, 19.27, 40.32], [3.23, 19.26, 40.06], [5.34, 2.41, 39.4], [1.48, 2.41, 38.1], [7.08, 19.26, 37.44], [4.01, 19.27, 37.19], [6.37, 2.4, 35.84], [3.3, 2.41, 35.58], [1.19, 19.26, 34.92], [5.04, 19.26, 33.62], [7.15, 2.41, 32.96], [2.51, 2.4, 32.7], [0.16, 19.27, 31.35], [3.23, 19.26, 31.1], [5.31, 2.45, 30.43], [1.43, 2.45, 29.13], [7.17, -0.0, 28.33], [4.12, 19.27, 28.25], [6.24, 2.37, 26.69], [3.26, 2.49, 26.79], [1.59, -0.0, 26.06]], "largest_force_eV_per_A": 0.064}, "notes_on_the_results": {"warnings": ["The joined cell has rearranged, moving an atom of Se in MgSe by 1.2 Å, and another search could end elsewhere.", "The crystals have begun to react or mix, and the values include that. These atoms have lost at least half of their shortest bonds to their own crystal, and are bonded to the other: 1 Se of MgSe (from Mg to Ca)."]}, "run_times": ["structure search with the learned potential PET-MAD and D3 (260 atoms): 291 s on 16 vCPUs (AMD EPYC).", "r²SCAN+rVV10 potentials and edges of a bulk crystal in our DFT code, 2 runs (2 to 12 atoms): 5 to 7 s each on 16 vCPUs (AMD EPYC).", "HSE06 band edges of a bulk crystal in our DFT code, 2 runs (2 to 12 atoms): 6 to 19 s each on 16 vCPUs (AMD EPYC, Intel Xeon).", "r²SCAN+rVV10 relaxation of a slab in our DFT code, 3 runs (120 to 260 atoms): 180 to 2,015 s each on 16 vCPUs (AMD EPYC).", "r²SCAN+rVV10 single point of a slab in our DFT code (260 atoms): 522 s on 60 vCPUs (Intel Xeon).", "r²SCAN+rVV10 single point of a slab in our DFT code, 2 runs (120 to 140 atoms): 116 to 153 s each on 16 vCPUs (AMD EPYC)."]}